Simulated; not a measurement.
{"formula": "FrPd2F5", "space_group": "Imma", "property": "orbital make-up of the electronic states", "method": {"name": "r²SCAN, with Löwdin's projections of the states", "program": "our DFT code", "known_error": "In our tests on 61 crystals, our DFT code and VASP agreed within 0.05 eV on a centre and 1 point on a share nine times in ten, but another choice of orbitals often changes a share by 10 to 60% of itself, and typically moves a centre by 0.1 eV, or by 0.3 for an early metal's d and 0.7 for a metal's p."}, "notes": ["Our DFT code projects the states on free atoms' orbitals, made orthogonal by Löwdin's method, and our own script averages over energy, so counts and shares are approximate.", "A shell's centre is the mean energy of the middle 80% of its filled states, over all its element's atoms, and its marks are the means around their 10% and 90% points. Its count includes its share of the bonds, so a formally empty shell has one too.", "What a shell has below the lowest energy that is counted, as in the 2s bands of N, O and F, is left out, so its count can be short.", "Energies are from the valence-band top, and states are counted down to −12 eV. A shell may have gaps between its marks, so its centre is a mean and needn't be a level. Weight in a distant band can pull a mark far out, and the centre too.", "The shares of the highest filled and the lowest empty state are means over any states that are degenerate with them. Those within 0.3 eV can differ, since a flatter band nearby can outweigh that state.", "The rest of the states lies in shells that aren't named, such as most elements' outer s, or in no orbital, as between the atoms. Most metals' empty p shells aren't projected on, so their neighbours' counts and shares take in part of that weight.", "The values leave out spin–orbit coupling.", "The remaining notes are on the crystal's structure and ground state.", "Nearly all the compounds of Fr from which the hull is built are copies of like elements' compounds, so a missing competing phase is likelier than usual.", "r²SCAN can choose the wrong magnetic order, or give one to a crystal that really has none."], "caution": "The crystal's structure or ground state is in some doubt; see the notes after the results.", "values": {"filled_shells": {"Pd 4d": {"electrons_per_atom": 8.4, "centre_eV": -2.24, "lower_mark_eV": -6.0, "upper_mark_eV": -0.8}, "F 2p": {"electrons_per_atom": 5.6, "centre_eV": -4.76, "lower_mark_eV": -6.6, "upper_mark_eV": -2.4}}, "shares_within_0.3_eV_of_the_valence_band_top_percent": {"Pd 4d": 83, "F 2p": 11, "the rest": 6}, "shares_within_0.3_eV_of_the_conduction_band_bottom_percent": {"Pd 4d": 72, "F 2p": 22, "the rest": 6}, "shares_of_the_highest_filled_state_percent": {"Pd 4d": 82, "F 2p": 13, "the rest": 6}, "shares_of_the_lowest_empty_state_percent": {"Pd 4d": 73, "F 2p": 20, "the rest": 7}}, "structure": {"cell": {"a": 6.586, "b": 7.98, "c": 10.771}, "sites": [["Fr", "4e", 0, 0.25, 0.6137], ["Pd", "4a", 0, 0, 0], ["Pd", "4c", 0.25, 0.25, 0.25], ["F", "4e", 0, 0.25, 0.9206], ["F", "16j", 0.248, 0.0744, 0.121]], "relaxed_in": "r²SCAN", "starting_structure": "a guess, made by putting other elements into another crystal's structure, with its cell estimated from like compounds, by learned potentials and a fit to DFT's volumes"}, "ground_state": {"method": "r²SCAN", "program": "our DFT code", "energy_above_hull_meV_per_atom": 0, "magnetic_order": "antiferromagnetic"}, "notes_on_the_results": {"notes": ["The remaining notes are on the crystal's structure and ground state.", "Without a U, the gap in r²SCAN of a compound with moments on an open d shell can be several times too narrow."]}, "run_times": {"this_property": ["Our DFT code, r²SCAN single point with density of states (16 atoms, 6×6×6 k-mesh, 11×11×11 k-mesh for the density of states, spin-polarised): 3.4 min on 16 vCPUs (Intel Xeon)."]}}